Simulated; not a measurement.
{"property": "how strain changes a point defect's energies", "host": "α-quartz", "formula": "SiO2", "defect": "B on a site of Si paired with Sn on a site of Si", "symbol": "B_Si–Sn_Si", "method": "Plane-wave PAW DFT, in a supercell of 144 sites with one k-point away from Γ, Gaussian smearing of 0.01 eV and no symmetry, at 0 K and without vibrations, dispersion or spin–orbit coupling. Each charge starts from its own lowest site, structure and spin, which a search of many sites, rebonded shapes and random moves had found in r²SCAN and HSE06, without strain and with an older build. HSE06 relaxed the atoms to 0.005 eV/Å without strain, and to 0.01 at each strain of the series. DD-r²SCAN and r²SCAN each moved the atoms again, without strain. Each method has its own lattice and elastic constants, and its cutoff's middle is 510 eV in HSE06, 570 eV in DD-r²SCAN and 570 eV in r²SCAN. DD-r²SCAN is a dielectric-dependent global hybrid on r²SCAN, whose 41.7% of exact exchange is the inverse of r²SCAN's optical permittivity. G₀W₀ gives only the slope of the host's gap, on r²SCAN's orbitals and lattice and among 4×4×2 k-points, and warned that its gap or screening isn't converged. Each relaxed cell was searched for lower electronic states, with an open shell's net spin held. A strained one starts from the unstrained structure and magnetic order, so another form may come lower under strain. Dipoles come from the stress less the perfect supercell's, averaged over the defect's own symmetry. Charged formation energies have Kumagai and Oba's correction, with r²SCAN's static permittivity and its slope in the strain. Their dipoles take the band edge's own slope, in place of the program's estimated offset.", "known_error": "Against measurements, and as a share of their mean size, HSE06 missed the volumes of 12 dopants in Si, Ge, GaAs and diamond by 20% on average, the pressure shifts of 16 levels in Si, Ge, GaAs and InP by 19%, and the traceless dipoles of 6 defects in Si and diamond by 26%, with every clear sign right. Most of those levels' shifts are largely the band's own. No other host was checked, and so no oxide or nitride.", "definitions": "Strain and stress are positive in tension. The conventional cell's a lies along x and its b in the plane of x and y, and tensors are listed as xx, yy, zz, yz, xz and xy. The elastic dipole is minus the formation energy's slope in the strain, with the atoms' chemical potentials fixed. The relaxation volume is that energy's slope in the pressure, where 1 Å³ is 6.24 meV/GPa. It's the crystal's change of volume at a fixed number of sites. An atom's listed neighbours are only its nearest, and may leave out bonds that are over about a tenth longer. A charged defect's values depend on where its electrons go, and have the Fermi level tied to the valence band's top unless they name the conduction band. Where a strain splits either edge, dipoles and slopes take its mean, while the series takes the highest valence state and the lowest conduction one. Under biaxial strain the crystal is a film on the named plane with a free face, and under uniaxial stress a bar along the named direction with free sides, both by linear elasticity. Slopes are for the printed orientation under each equivalent plane or direction. The series takes at each sign the one that lowers the energy most, as if the defect could turn. Each charge is oriented and turned by itself, so the difference of two charges' printed slopes needn't be a level's. The values hold only for the printed form and its copies under the host's symmetry. Any form on an unlike site or along an unlike bond wasn't strained, though it can lie close in energy and have slopes of the other sign.", "notes": ["In this host relaxation volumes, and the slopes that follow from them, can depend on the supercell's size. In r²SCAN a larger supercell changed 5 of 14 tested states' relaxation volumes in this host by 12 to 26%.", "A charged state's volume from the pressure series' energies is rough in this host. A level that involves a strongly relaxed state can depend on the cell. ", "By the search it can also take the charge -3 and +1, at which it wasn't strained.", "All the methods share a supercell and k-point that needn't have the host's symmetry. Where an unpaired electron has nearly equal orbitals to choose from, that can pick one or turn the dipole."], "host_crystal": {"space_group": "P3_221", "a_b_c_Å": {"HSE06": [4.982, 4.982, 5.467], "DD-r²SCAN": [4.904, 4.904, 5.392], "r²SCAN": [4.919, 4.919, 5.416]}, "volume_per_atom_Å3": {"HSE06": 13.06, "DD-r²SCAN": 12.48, "r²SCAN": 12.61}, "bulk_modulus_GPa": {"HSE06": 32, "DD-r²SCAN": 36, "r²SCAN": 38}, "elastic_constants_in_HSE06_GPa": {"C11": 87, "C12": -3, "C13": 7, "C14": 20, "C24": -20, "C33": 94, "C44": 55, "C56": 20, "C66": 45}, "band_gap_eV": {"HSE06": 7.7, "DD-r²SCAN": 10.63, "r²SCAN": 6.61}, "gap_under_pressure_meV_per_GPa": {"HSE06": 105.0, "DD-r²SCAN": 129.0, "r²SCAN": 93.1, "G₀W₀": 77.2}, "dipole_to_add_per_unit_charge_for_the_conduction_band_in_HSE06_eV": [3.5, 3.5, 3.0, 0.0, 0.0, 0.0]}, "states": [{"charge": 0, "net_spin_μB": 1, "structure_in_HSE06": {"point_group_within_0.04_Å": "1", "in_words": "One Sn has 4 O at 1.90 to 1.98 Å, and lies 0.22 Å from a site of Si, which in the perfect crystal has 4 neighbours at a mean 1.61 Å. One B has 4 O at 1.40 to 1.50 Å, and lies 0.22 Å from a site of Si, which in the perfect crystal has 4 neighbours at a mean 1.61 Å. The host's other largest moves are O by 0.62 Å, O by 0.40 Å and O by 0.37 Å. The largest moments, in μB, are 0.50 on O and 0.41 on O.", "nearest_atoms_Å": ["Sn 0.46 -1.12 -0.97", "B -0.52 1.08 0.97", "O -1.40 0.91 2.04", "O 0.86 1.09 1.32", "O -0.80 2.20 0.01", "O -0.84 0.10 -0.12", "O -0.67 -2.47 -1.73", "O 1.57 -0.48 -2.37", "O 1.62 -1.89 0.33"]}, "Bader_charges_and_volumes_in_HSE06": "Sn +2.61 e and 12.8 Å³; B +2.46 e and 1.1 Å³; the perfect host's O -1.68 e and 18.2 Å³; the perfect host's Si +3.35 e and 2.7 Å³", "elastic_dipole_eV": {"HSE06": [-4.5, 2.1, 1.5, 0.1, 1.1, 1.7], "DD-r²SCAN": [-4.6, 4.0, 0.0, 0.0, 0.6, 1.1], "r²SCAN": [-3.9, 3.0, 1.4, -0.1, 0.7, 0.9]}, "relaxation_volume_Å3": {"HSE06": -2.3, "DD-r²SCAN": -0.9, "r²SCAN": 0.3}, "slopes_of_the_formation_energy": {"meV_per_%_of_biaxial_strain": {"(0 0 1)": {"HSE06": 27, "DD-r²SCAN": 6, "r²SCAN": 12}}, "meV_per_%_of_strain_under_uniaxial_stress": {"[1 0 0]": {"HSE06": 48, "DD-r²SCAN": 52, "r²SCAN": 45}, "[1 1 0]": {"HSE06": -16, "DD-r²SCAN": -30, "r²SCAN": -22}, "[0 1 0]": {"HSE06": 7, "DD-r²SCAN": -13, "r²SCAN": -8}}}}, {"charge": -1, "net_spin_μB": 0, "structure_in_HSE06": {"point_group_within_0.1_Å": "1", "in_words": "One Sn has 4 O at 1.88 to 1.93 Å, and lies 0.33 Å from a site of Si, which in the perfect crystal has 4 neighbours at a mean 1.61 Å. One B has 4 O at 1.46 to 1.48 Å, and lies 0.22 Å from a site of Si, which in the perfect crystal has 4 neighbours at a mean 1.61 Å. The host's other largest moves are O by 0.62 Å, O by 0.34 Å and O by 0.30 Å.", "nearest_atoms_Å": ["Sn 0.46 -1.13 -0.87", "B -0.52 1.10 0.87", "O -0.92 2.40 0.33", "O -1.32 0.73 2.04", "O -0.76 0.12 -0.20", "O 0.90 1.10 1.28", "O 1.70 -1.96 0.34", "O -0.55 -2.56 -1.68", "O 1.63 -0.59 -2.31"]}, "Bader_charges_and_volumes_in_HSE06": "Sn +2.60 e and 12.6 Å³; B +2.46 e and 1.2 Å³", "elastic_dipole_eV": {"HSE06": [-4.0, 4.0, -2.1, -0.4, -1.5, 0.0], "DD-r²SCAN": [-3.8, 4.6, -1.9, -0.5, -1.7, 0.0], "r²SCAN": [-3.3, 4.4, -1.5, -0.4, -1.7, -0.1]}, "relaxation_volume_Å3": {"HSE06": -3.0, "DD-r²SCAN": -1.2, "r²SCAN": 0.0}, "relaxation_volume_with_the_Fermi_level_at_the_conduction_band_Å3": {"HSE06": -19.8, "DD-r²SCAN": -21.9, "r²SCAN": -14.9}, "slopes_of_the_formation_energy": {"meV_per_%_of_biaxial_strain": {"(0 0 1)": {"HSE06": -3, "DD-r²SCAN": -10, "r²SCAN": -15}}, "meV_per_%_of_strain_under_uniaxial_stress": {"[1 0 0]": {"HSE06": 39, "DD-r²SCAN": 42, "r²SCAN": 37}, "[1 1 0]": {"HSE06": -27, "DD-r²SCAN": -34, "r²SCAN": -32}, "[0 1 0]": {"HSE06": -16, "DD-r²SCAN": -21, "r²SCAN": -24}}}}], "levels": [{"transition": "(0/-1)", "above_the_valence_band_eV": {"HSE06": 1.96, "DD-r²SCAN": 3.62, "r²SCAN": 1.24}, "growth_of_its_distance_from_the_valence_band_meV_per_GPa": {"HSE06": -5, "DD-r²SCAN": -2, "r²SCAN": -2}, "growth_of_its_distance_from_the_conduction_band_meV_per_GPa": {"HSE06": 110, "DD-r²SCAN": 131, "r²SCAN": 95}}], "agreement_of_the_methods": "Each of the defect's volumes and slopes has 3 methods. Of the 13 that aren't close to zero, they differ on the sign of 2 (the volume of the charge 0 and the uniaxial slope for the charge 0 on [0 1 0]), and their range is a median 48% of the largest size. They agree on the order of the charges' volumes.", "series_in_HSE06": {"hydrostatic_pressure": {"volume_change_%": [-1.5, 0.0, 1.5], "pressure_GPa": [0.52, 0.0, -0.45], "band_gap_eV": [7.754, 7.702, 7.649], "charge_0": {"change_in_formation_energy_meV": [-5, 0, 10], "mean_distance_from_Sn_to_its_4_nearest_O_Å": [1.923, 1.923, 1.923], "mean_distance_from_B_to_its_4_nearest_O_Å": [1.454, 1.455, 1.456]}, "charge_-1": {"change_in_formation_energy_meV": [-7, 0, 8], "mean_distance_from_Sn_to_its_4_nearest_O_Å": [1.915, 1.916, 1.916], "mean_distance_from_B_to_its_4_nearest_O_Å": [1.469, 1.47, 1.47]}, "(0/-1)_above_the_valence_band_eV": [1.957, 1.959, 1.958]}, "biaxial_strain_on_(0 0 1)": {"strain_%": [-2.0, -1.0, 0.0, 1.0, 2.0], "stress_GPa": [-1.82, -0.88, 0.0, 0.78, 1.53], "volume_change_per_unit_strain": 1.85, "band_gap_eV": [7.834, 7.768, 7.702, 7.633, 7.55], "rise_of_the_valence_top_beyond_its_mean_slope_meV": [-1, -1, 0, 4, 21], "charge_0": {"change_in_formation_energy_meV": [-52, -27, 0, 29, 62], "mean_distance_from_Sn_to_its_4_nearest_O_Å": [1.922, 1.922, 1.923, 1.923, 1.923], "mean_distance_from_B_to_its_4_nearest_O_Å": [1.454, 1.454, 1.455, 1.456, 1.457]}, "charge_-1": {"change_in_formation_energy_meV": [11, 5, 0, -4, -14], "mean_distance_from_Sn_to_its_4_nearest_O_Å": [1.915, 1.915, 1.916, 1.916, 1.917], "mean_distance_from_B_to_its_4_nearest_O_Å": [1.468, 1.469, 1.47, 1.47, 1.471]}, "(0/-1)_above_the_valence_band_eV": [2.022, 1.99, 1.959, 1.926, 1.883]}, "uniaxial_stress_along_[1 0 0]_unless_another_is_named": {"strain_%": [-1.0, 0.0, 1.0], "stress_GPa": [-0.8, 0.0, 0.8], "volume_change_per_unit_strain": 0.89, "band_gap_eV": [7.733, 7.702, 7.657], "rise_of_the_valence_top_beyond_its_mean_slope_meV": [0, 0, 13], "charge_0": {"direction": ["[1 0 0]", null, "[1 1 0]"], "change_in_formation_energy_meV": [-48, 0, -18], "mean_distance_from_Sn_to_its_4_nearest_O_Å": [1.923, 1.923, 1.923], "mean_distance_from_B_to_its_4_nearest_O_Å": [1.455, 1.455, 1.455]}, "charge_-1": {"direction": ["[1 0 0]", null, "[1 1 0]"], "change_in_formation_energy_meV": [-38, 0, -40], "mean_distance_from_Sn_to_its_4_nearest_O_Å": [1.916, 1.916, 1.916], "mean_distance_from_B_to_its_4_nearest_O_Å": [1.469, 1.47, 1.47]}, "(0/-1)_above_the_valence_band_eV": [1.969, 1.959, 1.936]}}, "run_times": ["HSE06 relaxation and search for lower states of the perfect supercell, in the DFT code (144 atoms): 24 s on one H200.", "HSE06 relaxation and search for lower states, in the DFT code, 2 runs (144 atoms): 25 to 29 s each on one H100.", "HSE06 relaxations and searches for lower states under strain of the perfect supercell, in the DFT code, 2 runs (144 atoms): 36 to 37 s each on one H100.", "HSE06 relaxations and searches for lower states under strain of the perfect supercell, in the DFT code, 2 runs (144 atoms): 39 to 68 s each on one H200.", "HSE06 relaxations and searches for lower states under strain, in the DFT code, 2 runs (144 atoms): 141 to 155 s each on one H100.", "DD-r²SCAN relaxation and search for lower states of the perfect supercell, in the DFT code (144 atoms): 47 s on one H200.", "DD-r²SCAN relaxation and search for lower states, in the DFT code, 2 runs (144 atoms): 37 to 73 s each on one H100.", "r²SCAN relaxation and search for lower states of the perfect supercell, in the DFT code (144 atoms): 97 s on 8 vCPUs (AMD EPYC).", "r²SCAN relaxation and search for lower states, in the DFT code, 2 runs (144 atoms): 151 to 235 s each on 8 vCPUs (AMD EPYC 9755)."]}